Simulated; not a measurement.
{"material": "amorphous Si₇₇Mg₂₃ oxynitride with 14% N", "family": "silicate, aluminate and oxynitride glasses", "design": {"Al": 0, "Mg": 23, "Sr": 0, "La": 0, "Y": 0, "Sc": 0, "Ta": 0, "Ti": 0, "nitrogen": 14}, "nominal_atomic_percent": {"Si": 29.01, "Mg": 8.66, "O": 53.6, "N": 8.72}, "method": "One small cell of this glass, which a learned potential quenched from the melt. r²SCAN in the DFT code relaxed the atoms without spin, in a cell whose volume the potential had set, and HSE06 was run on the result. A gap lies between a cell's highest filled and lowest empty levels at Γ, so tail and defect states count. The formation energy is from the elements' crystals and O₂ and N₂ molecules, with no correction. The quench is many orders of magnitude faster than any real melt's, and the glass has no hydrogen or pores, so a deposited film may be denser or lighter. This composition may crystallise, unmix or lose nitrogen when it is really melted.", "check_against_measurements": "None of these values has been checked against measurements.", "atoms_in_the_cell": {"Mg": 7, "N": 8, "O": 43, "Si": 24}, "shows_crystalline_order": false, "formation_energy_ev_per_atom": -2.581, "r2scan_gap_ev": 4.053, "hse06_gap_ev": 5.029, "relaxation": {"converged": true, "steps": 5, "energy_change_ev": -0.083, "largest_force_left_ev_per_angstrom": 0.052}, "structure_from_the_learned_potential": {"cubic_cell_side_angstrom": 10.272, "positions_angstrom": {"Mg": [[7.021, 8.079, 4.844], [3.601, 5.465, 0.376], [0.541, 3.866, 1.197], [1.857, 0.777, 6.114], [6.361, 6.494, 9.482], [8.943, 4.874, 9.377], [4.639, 8.777, 7.529]], "N": [[10.25, 0.02, 5.665], [0.288, 0.544, 9.844], [3.682, 1.575, 2.243], [0.543, 7.146, 7.654], [5.829, 5.604, 3.844], [5.243, 1.533, 4.647], [4.668, 5.141, 8.865], [8.798, 1.666, 7.602]], "O": [[3.737, 3.838, 4.066], [2.554, 3.722, 0.79], [2.559, 1.282, 4.326], [2.147, 6.976, 9.941], [5.198, 6.429, 1.127], [7.948, 1.414, 4.957], [1.798, 6.871, 2.195], [8.812, 7.934, 6.061], [6.252, 2.821, 8.222], [3.03, 1.204, 9.96], [0.222, 3.886, 3.072], [5.516, 9.012, 5.617], [8.676, 8.96, 8.558], [0.254, 8.438, 0.784], [7.445, 8.743, 0.743], [10.181, 2.686, 5.439], [6.026, 8.412, 8.863], [6.868, 3.029, 3.123], [0.584, 5.231, 5.419], [2.244, 4.986, 7.481], [4.496, 5.326, 6.138], [3.734, 0.214, 6.664], [6.347, 0.634, 6.957], [8.641, 8.821, 3.779], [8.148, 6.517, 8.385], [7.588, 5.556, 2.197], [3.362, 7.238, 7.67], [8.427, 4.571, 4.592], [1.271, 1.597, 7.937], [4.953, 2.991, 0.242], [0.879, 8.018, 4.452], [6.626, 8.002, 2.872], [1.23, 0.32, 2.048], [9.814, 3.063, 9.911], [7.042, 4.635, 9.901], [7.104, 0.583, 9.427], [0.011, 5.707, 0.522], [2.214, 9.3, 8.61], [6.768, 0.286, 2.864], [3.275, 6.584, 4.219], [8.968, 0.038, 1.794], [9.934, 4.503, 7.765], [2.946, 9.088, 3.242]], "Si": [[9.282, 1.398, 5.906], [0.707, 5.408, 7.045], [6.213, 6.503, 2.362], [9.805, 8.844, 4.966], [7.316, 9.234, 9.465], [10.026, 4.078, 4.572], [7.143, 1.484, 8.061], [2.583, 0.376, 2.885], [10.013, 1.882, 8.836], [0.063, 10.044, 1.046], [1.817, 0.546, 9.125], [7.245, 4.58, 3.488], [3.747, 5.569, 7.54], [3.901, 2.234, 3.841], [5.161, 0.334, 5.88], [2.209, 7.64, 3.579], [5.745, 3.872, 9.359], [3.517, 2.395, 0.731], [9.093, 7.613, 7.707], [7.724, 9.322, 2.323], [6.786, 1.561, 3.846], [4.288, 5.331, 4.533], [0.91, 6.979, 0.829], [1.948, 7.688, 8.452]]}}, "structure_relaxed_by_dft": {"cubic_cell_side_angstrom": 10.272, "positions_angstrom": {"Mg": [[7.043, 8.078, 4.861], [3.611, 5.483, 0.385], [0.558, 3.884, 1.189], [1.852, 0.787, 6.133], [6.372, 6.485, 9.474], [8.94, 4.857, 9.343], [4.653, 8.781, 7.533]], "N": [[10.254, 0.038, 5.648], [0.289, 0.552, 9.858], [3.652, 1.598, 2.244], [0.538, 7.118, 7.671], [5.813, 5.594, 3.832], [5.234, 1.512, 4.644], [4.682, 5.135, 8.865], [8.802, 1.656, 7.591]], "O": [[3.735, 3.834, 4.08], [2.573, 3.738, 0.78], [2.568, 1.277, 4.34], [2.153, 6.986, 9.956], [5.218, 6.433, 1.119], [7.946, 1.41, 4.943], [1.793, 6.863, 2.193], [8.826, 7.938, 6.059], [6.268, 2.822, 8.221], [3.034, 1.216, 9.955], [0.251, 3.908, 3.066], [5.525, 8.993, 5.637], [8.683, 8.956, 8.556], [0.242, 8.44, 0.8], [7.455, 8.724, 0.738], [10.184, 2.699, 5.422], [6.045, 8.405, 8.857], [6.842, 3.034, 3.124], [0.591, 5.246, 5.412], [2.238, 4.973, 7.481], [4.492, 5.334, 6.145], [3.727, 0.194, 6.653], [6.325, 0.621, 6.968], [8.645, 8.838, 3.777], [8.139, 6.501, 8.352], [7.581, 5.559, 2.212], [3.365, 7.234, 7.687], [8.425, 4.566, 4.583], [1.275, 1.592, 7.95], [4.976, 2.993, 0.244], [0.876, 8.02, 4.446], [6.623, 8.005, 2.888], [1.218, 0.319, 2.068], [9.8, 3.053, 9.912], [7.045, 4.645, 9.906], [7.109, 0.578, 9.425], [0.007, 5.711, 0.515], [2.207, 9.3, 8.617], [6.755, 0.289, 2.854], [3.262, 6.585, 4.218], [8.958, 0.053, 1.799], [9.918, 4.479, 7.737], [2.946, 9.094, 3.251]], "Si": [[9.282, 1.419, 5.891], [0.699, 5.384, 7.044], [6.218, 6.506, 2.368], [9.809, 8.857, 4.963], [7.322, 9.233, 9.462], [10.036, 4.098, 4.552], [7.145, 1.474, 8.056], [2.572, 0.383, 2.893], [10.008, 1.885, 8.832], [0.051, 10.048, 1.059], [1.813, 0.546, 9.138], [7.242, 4.577, 3.489], [3.74, 5.551, 7.556], [3.894, 2.233, 3.846], [5.154, 0.311, 5.877], [2.198, 7.643, 3.569], [5.768, 3.864, 9.36], [3.534, 2.414, 0.719], [9.094, 7.611, 7.711], [7.714, 9.325, 2.321], [6.781, 1.566, 3.839], [4.282, 5.336, 4.54], [0.901, 6.975, 0.833], [1.94, 7.682, 8.456]]}}, "run_times": ["a learned potential's quench at 7 K/ps in LAMMPS, 4 melts to a run, 4 runs (396 to 403 atoms): 2,985 to 4,294 s each on 4 vCPUs (AMD EPYC, Intel Xeon).", "a learned potential's quench of 6 small cells in LAMMPS (77 atoms): 279 s on 4 vCPUs (AMD EPYC).", "r²SCAN relaxation, 6 runs (77 to 82 atoms): 28 to 78 s each on 16 vCPUs (AMD EPYC, Intel Xeon).", "r²SCAN single point, 6 runs (77 to 82 atoms): 6 to 16 s each on 16 vCPUs (AMD EPYC, Intel Xeon).", "HSE06 single point, 6 runs (77 to 82 atoms): 13 to 51 s each on 16 vCPUs (AMD EPYC, Intel Xeon)."]}